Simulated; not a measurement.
{"property": "segregation of a dopant, solute or vacancy to a planar fault", "host": "Ir", "host_structure": "fcc", "fault": "coherent twin boundary on (1 1 1)", "guest": "interstitial C", "series": ["Interstitials at the coherent twin boundary on (1 1 1) in fcc Ir"], "definition": "A segregation energy is that of the cell with the guest at a site, less that with it at the reference, 7.8 Å from the fault's middle. A negative one means that the fault binds the guest.", "method": "r²SCAN, with plane waves and PAW, in a fixed periodic cell of 192 sites, in which the faults lie 18 Å apart and the guest 9.4 Å from its images. The learned potential PET-MAD, which knows no charge, relaxed 11 starts, in the empty spheres near the fault and far from it. r²SCAN relaxed every atom from 6 starts, among them the potential's lowest forms, keeping each start's symmetry. The plane waves faded out smoothly about a cutoff of 570 eV, with Gaussian smearing of 0.2 eV, and energies are taken to zero width. It was relaxed on 4×4×1 k-points, and its energy is on 7×7×2. The DFT code's search for lower electronic states ran on each final structure, on the coarser mesh, and included magnetic ones. PBEsol and RPBE repeated the main sites as single points on r²SCAN's structures, at 390 and 390 eV. The structures were scaled by 0.996 for PBEsol and 1.011 for RPBE, which brings the pure host to that functional's own volume. There is no spin–orbit coupling, and no vibration or temperature. Neighbours are listed out to 3.32 Å, or to 1.22 times the nearest one's distance if that is more.", "known_errors": "These segregation energies haven't been checked against measurements. Wider or longer cells, or denser k-meshes, moved the energies of ten substitutional solutes in nonmagnetic elemental metals by 0.005 eV (5%) on average, and at most by 0.02. Larger cells weren't tried in compounds. A search with three times the starts and no symmetry changed one of 13 cases drawn at random, none of them an interstitial, by over 0.01 eV. That was Ni in TiN, by 0.06, which can leave its site in several directions. A metal's expansion is an estimate, corrected by the finer mesh's stress and a guessed stiffness, and can differ by 0.05 Å from its relaxed structure's.", "segregation_energy_on_the_lowest_site_found_in_the_fault's_own_layers_eV": {"r2SCAN": 0.11, "PBEsol": 0.14, "RPBE": 0.126}, "agreement": "The methods agree on the sign. They span 0.03, or 24% of their mean size.", "lowest_site_near_the_fault": {"height_ang": -3.33, "segregation_energy_eV": {"r2SCAN": 0.045, "PBEsol": 0.037, "RPBE": 0.036}}, "sites": [{"height_ang": 0.67, "segregation_energy_eV": {"r2SCAN": 0.321}, "r2SCAN": {"neighbours_ang": "1 Ir at 1.867, 3 Ir at 1.916, 1 Ir at 2.973, 6 Ir at 3.141, 3 Ir at 3.218", "bader_charge_e": -0.49, "segregation_on_the_coarser_mesh_eV": 0.29}}, {"height_ang": -1.14, "segregation_energy_eV": {"r2SCAN": 0.11, "PBEsol": 0.14, "RPBE": 0.126}, "r2SCAN": {"neighbours_ang": "3 Ir at 2.026, 3 Ir at 2.045", "bader_charge_e": -0.69, "segregation_on_the_coarser_mesh_eV": 0.096}}, {"height_ang": -2.82, "segregation_energy_eV": {"r2SCAN": 0.623}, "r2SCAN": {"neighbours_ang": "1 Ir at 1.890, 3 Ir at 1.903, 6 Ir at 3.182, 3 Ir at 3.203, 3 Ir at 3.260", "bader_charge_e": -0.52, "segregation_on_the_coarser_mesh_eV": 0.574}}, {"height_ang": -3.33, "segregation_energy_eV": {"r2SCAN": 0.045, "PBEsol": 0.037, "RPBE": 0.036}, "r2SCAN": {"neighbours_ang": "3 Ir at 2.027, 3 Ir at 2.035", "bader_charge_e": -0.67, "segregation_on_the_coarser_mesh_eV": 0.032}}, {"height_ang": -6.07, "segregation_energy_eV": {"r2SCAN": 0.588}, "r2SCAN": {"neighbours_ang": "1 Ir at 1.892, 3 Ir at 1.903, 6 Ir at 3.185, 3 Ir at 3.203, 3 Ir at 3.254", "bader_charge_e": -0.52, "segregation_on_the_coarser_mesh_eV": 0.547}}, {"height_ang": -7.77, "role": "the reference", "stands_at_eV": 0.0, "r2SCAN": {"neighbours_ang": "6 Ir at 2.033", "bader_charge_e": -0.67}}], "relaxation_volume_at_the_reference_from_the_cell's_pressure_r2SCAN_ang3": 8.2, "clean_fault_r2SCAN": {"energy_mJ_per_m2": 203, "expansion_along_the_normal_ang": 0.0, "volume_for_each_site_ang3": 14.22}, "perfect_crystal_r2SCAN": {"space_group": "Fm-3m (225)", "unstrained_cell_to_which_the_indices_refer": {"a_ang": 3.845, "b_ang": 3.845, "c_ang": 3.845, "alpha": 90.0, "beta": 90.0, "gamma": 90.0}, "bulk_modulus_at_fixed_shape_and_sites_GPa": 377}, "structures_r2SCAN": {"about": "The atoms are those nearest the guest, in Å from it, with z along the fault's normal.", "cell_ang": [[8.157, -4.709, 0.0], [0.0, 9.419, 0.0], [0.0, 0.0, 35.528]], "at_a_height_of_-1.14_ang": ["C 0.000 0.000 0.000", "Ir -1.435 0.829 -1.166", "Ir 0.000 -1.657 -1.166", "Ir 1.435 0.829 -1.166", "Ir -1.435 -0.829 1.198", "Ir 0.000 1.658 1.198", "Ir 1.435 -0.829 1.198", "Ir 0.000 0.000 -3.359", "Ir -2.749 -1.587 -1.110", "Ir 2.749 -1.587 -1.110", "Ir 0.000 3.174 -1.110", "Ir 2.744 1.584 1.154", "Ir 0.000 -3.168 1.154", "Ir -2.744 1.584 1.154", "Ir -1.365 0.788 3.403", "Ir 0.000 -1.576 3.403", "Ir 1.365 0.788 3.403", "Ir 1.357 2.363 -3.326", "Ir 2.725 -0.006 -3.326", "Ir -1.368 -2.357 -3.326", "Ir 1.368 -2.357 -3.326", "Ir -2.725 -0.006 -3.326", "Ir -1.357 2.363 -3.326", "Ir -2.717 3.152 -1.100", "Ir 1.372 -3.929 -1.100", "Ir -1.365 3.923 1.149", "Ir 2.715 -3.144 1.149", "Ir -2.732 -1.577 3.416", "Ir 2.732 -1.577 3.416", "Ir 0.000 3.155 3.416"], "at_the_reference": ["C 0.000 0.000 0.000", "Ir -1.433 -0.827 -1.181", "Ir 1.434 0.828 1.180", "Ir 0.000 1.655 -1.181", "Ir 1.433 -0.827 -1.181", "Ir 0.000 -1.656 1.180", "Ir -1.434 0.828 1.180", "Ir 2.747 1.586 -1.129", "Ir -2.748 -1.586 1.127", "Ir 0.000 -3.172 -1.129", "Ir 2.748 -1.586 1.127", "Ir -2.747 1.586 -1.129", "Ir 0.000 3.173 1.127", "Ir 0.000 0.000 -3.389", "Ir 0.000 0.000 3.391", "Ir -1.370 3.928 -1.116", "Ir 1.371 -3.928 1.115", "Ir 2.717 -3.150 -1.116", "Ir -2.716 3.151 1.115", "Ir 1.366 2.357 -3.355", "Ir 2.724 0.005 -3.355", "Ir -1.358 -2.362 -3.355", "Ir 1.358 -2.362 -3.355", "Ir -2.724 0.005 -3.355", "Ir -1.366 2.357 -3.355", "Ir 1.358 2.362 3.357", "Ir 2.724 -0.005 3.357", "Ir -1.367 -2.357 3.357", "Ir 1.367 -2.357 3.357", "Ir -2.724 -0.005 3.357"]}, "run_times": ["r²SCAN relaxation of the perfect crystal, in the DFT code (1 atoms): 14 s on 8 vCPUs (AMD EPYC).", "r²SCAN relaxation of a fault, with single points of it and of the perfect crystal, in the DFT code, in which at least one calculation stopped for want of memory (16 atoms): 831 s on 16 vCPUs (AMD EPYC).", "a search of a guest's sites and forms on the learned potential PET-MAD (192 atoms): 71 s on 16 vCPUs (AMD EPYC).", "r²SCAN runs of the wide cell without a guest, in the DFT code (192 atoms): 136 s on 16 vCPUs (AMD EPYC).", "r²SCAN runs of the wide cell without a guest, in the DFT code (192 atoms): 569 s on 32 vCPUs (AMD EPYC).", "r²SCAN relaxation and single point of a guest at one site, in the DFT code, 6 runs (193 atoms): 1,969 to 2,661 s each on 32 vCPUs (AMD EPYC).", "PBEsol search for the perfect crystal's volume, in the DFT code (1 atoms): 5 s on 8 vCPUs (AMD EPYC).", "PBEsol single points on r²SCAN's structures, in the DFT code, 3 runs (193 atoms): 1,489 to 1,767 s each on 16 vCPUs (AMD EPYC, Intel Xeon).", "RPBE search for the perfect crystal's volume, in the DFT code (1 atoms): 4 s on 8 vCPUs (AMD EPYC).", "RPBE single points on r²SCAN's structures, in the DFT code, 3 runs (193 atoms): 1,537 to 1,628 s each on 16 vCPUs (AMD EPYC)."]}